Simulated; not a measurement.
{"formula": "Mg2CrRh3", "space_group": "Cmmm", "property": "magnetic ground state among collinear orders", "method": {"name": "r²SCAN", "program": "dft", "known_error": "On metals of V to Ni other than oxides and halides in our tests, it told rightly whether a magnet has a net moment or is an antiferromagnet in 82 of 96, made strong magnets' net moments 14% too large on average, and gave moments to 13 of 22 that have no magnetic order. Its competing phases and elements may have used any of our builds. Put on one zero, their energies agreed within 0.13 meV per atom in nine of ten, but about one magnetic run in fifty ended in another state."}, "notes": ["The moments are spins alone, and a site's is that within a sphere whose radius is about 0.4 of its atom's shortest bond.", "Plain r²SCAN's moments in the antiferromagnetic metals that we tested were about right where the measured ones are large, but 1 to 2 μB too high where those are about 2 μB or less. Plain r²SCAN also gives moments, small or large, to many metals that have no magnetic order."], "caution": "Some of these results are doubtful; see the notes after them.", "values": {"magnetic_order": "antiferromagnetic", "kind_of_order_is_decided_in_this_method": true, "net_moment_μB_per_formula_unit": 0.0, "site_moments_μB": {"Cr": [2.57, -2.57]}, "list_of_orders": [{"order": "the ground state's order (spins opposed in half of the Cr–Cr pairs at 3.10 Å, all at 4.23 Å and all at 6.17 Å)", "energy_meV_per_magnetic_atom": -67}, {"order": "spins opposed in all of the Cr–Cr pairs at 3.10 Å, all at 4.23 Å and none at 6.17 Å", "energy_meV_per_magnetic_atom": -61}, {"order": "spins opposed in all of the Cr–Cr pairs at 3.10 Å, all at 4.23 Å and all at 6.17 Å", "energy_meV_per_magnetic_atom": -50}, {"order": "spins opposed in half of the Cr–Cr pairs at 3.10 Å, none at 4.23 Å and all at 6.17 Å", "energy_meV_per_magnetic_atom": -47}, {"order": "parallel spins", "energy_meV_per_magnetic_atom": 0}]}, "structure": {"cell": {"a": 4.309, "b": 12.921, "c": 6.151}, "sites": [["Mg", "2a", 0, 0, 0], ["Mg", "2d", 0, 0, 0.5], ["Mg", "4i", 0, 0.3332, 0], ["Cr", "4j", 0, 0.3357, 0.5], ["Rh", "4l", 0, 0.5, 0.258], ["Rh", "8n", 0, 0.17, 0.2633]], "relaxed_in": "r²SCAN", "starting_structure": "a guess, made by putting other elements into another crystal's structure, and relaxing or resizing it with learned potentials"}, "ground_state": {"method": "r²SCAN", "program": "dft", "energy_above_hull_meV_per_atom": 0}, "notes_on_the_results": {"notes": ["By their coarse meshes of k-points, the list's energies can be several meV off.", "Spins are opposed in half of the Cr–Cr pairs at 3.09 Å and in all at 4.25 Å. The spins form (111) layers 1.1 to 2.3 Å apart, two up and two down.", "This is the lowest state found from 13 collinear starts. The list's distances and energies, per Cr, are from rougher runs with fewer k-points, on the structure relaxed from parallel spins. With the two compared states relaxed and with the full k-points, this state lies 67 meV per Cr below parallel spins. The list leaves out further states, from −45 up.", "In its magnetic order, a distortion shifts atoms by up to 0.01 Å, which is averaged out in the structure that is given."]}}